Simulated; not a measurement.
{"formula": "MgHgP2O7", "space_group": "P-1", "property": "orbital make-up of the electronic states", "method": {"name": "r²SCAN, with Löwdin's projections of the states", "program": "our DFT code", "known_error": "In our tests on 61 crystals, our DFT code and VASP agreed within 0.05 eV on a centre and 1 point on a share nine times in ten, but another choice of orbitals often changes a share by 10 to 60% of itself, and typically moves a centre by 0.1 eV, or by 0.3 for an early metal's d and 0.7 for a metal's p."}, "notes": ["Our DFT code projects the states on free atoms' orbitals, made orthogonal by Löwdin's method, and our own script averages over energy, so counts and shares are approximate.", "A shell's centre is the mean energy of the middle 80% of its filled states, over all its element's atoms, and its marks are the means around their 10% and 90% points. Its count includes its share of the bonds, so a formally empty shell has one too.", "What a shell has below the lowest energy that is counted, as in the 2s bands of N, O and F, is left out, so its count can be short.", "Energies are from the valence-band top, and states are counted down to −12 eV, or −17 for Hg 5d. A shell may have gaps between its marks, so its centre is a mean and needn't be a level. Weight in a distant band can pull a mark far out, and the centre too.", "The shares of the highest filled and the lowest empty state are means over any states that are degenerate with them. Those within 0.3 eV can differ, since a flatter band nearby can outweigh that state.", "These states are calculated without spin–orbit coupling, which would split Hg 5d.", "The remaining notes are on the crystal's structure and ground state.", "The gap in r²SCAN is typically 20 to 30% too narrow, by our tests."], "caution": "Some of these results are doubtful; see the notes after them.", "structure": {"cell": {"a": 5.483, "b": 6.582, "c": 7.457, "alpha": 79.63, "beta": 84.19, "gamma": 73.57}, "sites": [["Mg", "2i", 0.1634, 0.349, 0.3594], ["Hg", "2i", 0.2264, 0.8589, 0.8222], ["P", "2i", 0.2934, 0.3262, 0.9156], ["P", "2i", 0.2949, 0.8031, 0.3811], ["O", "2i", 0.118, 0.6565, 0.4221], ["O", "2i", 0.1497, 0.5387, 0.8088], ["O", "2i", 0.1467, 0.1595, 0.9259], ["O", "2i", 0.1503, 0.0396, 0.3428], ["O", "2i", 0.3646, 0.3456, 0.1033], ["O", "2i", 0.436, 0.7544, 0.187], ["O", "2i", 0.4925, 0.7609, 0.521]], "relaxed_in": "r²SCAN", "starting_structure": "a guess, made by putting other elements into another crystal's structure, and relaxing or resizing it with learned potentials"}, "values": {"filled_shells": {"Hg 5d": {"electrons_per_atom": 9.9, "centre_eV": -4.68, "lower_mark_eV": -6.3, "upper_mark_eV": -2.3}, "P 3p": {"electrons_per_atom": 1.1, "centre_eV": -5.65, "lower_mark_eV": -9.5, "upper_mark_eV": -2.5}, "O 2p": {"electrons_per_atom": 5.1, "centre_eV": -3.23, "lower_mark_eV": -7.0, "upper_mark_eV": -0.7}}, "shares_within_0.3_eV_of_the_valence_band_top_percent": {"O 2p": 83, "Hg 5d": 15, "the rest": 2}, "shares_within_0.3_eV_of_the_conduction_band_bottom_percent": {"O 2p": 15, "P 3p": 2, "Hg 5d": 1, "the rest": 81}, "shares_of_the_highest_filled_state_percent": {"O 2p": 81, "Hg 5d": 16, "the rest": 2}, "shares_of_the_lowest_empty_state_percent": {"O 2p": 13, "P 3p": 2, "Hg 5d": 1, "the rest": 84}}, "ground_state": {"method": "r²SCAN", "program": "our DFT code", "energy_above_hull_meV_per_atom": 0, "magnetic_order": "none"}, "notes_on_the_results": {"notes": ["The rest of the states lies in shells that aren't named, such as most elements' outer s, or in no orbital, as between the atoms. At the conduction-band bottom it is so large that the named shells are a poor description. Most metals' empty p shells aren't projected on, so their neighbours' counts and shares take in part of that weight."]}, "run_times": {"this_property": ["Our DFT code, r²SCAN single point with density of states (22 atoms, 80 k-points, 792-point k-mesh for the density of states): 75 s on 16 vCPUs (Intel Xeon)."]}}